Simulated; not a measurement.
{"material": "P6₃mc Ru₇B₃(10-10) on I4/mmm Ba₄As₂O(001)", "family": "metals on semiconductors and insulators", "design": {"substrate": "Ba4As2O", "film": "Ru7B3", "fit": 1}, "method": "One abrupt interface between two stoichiometric slabs in vacuum, at 0 K, with the film strained to the substrate. Indices are on the axes of each space group's standard setting. Each crystal was relaxed beforehand in r²SCAN+rVV10 in VASP. The learned potential PET-MAD ranked its faces and endings, and with D3 chose the arrangement, and but for magnetic metals and some other magnets set the film's thinning and inner displacements and each slab's far face, which DFT holds as they are. r²SCAN+rVV10 in our DFT code (PAW, 480 eV, dipole correction) relaxed up to 6 Å on each side of the interface, and the same atoms of each slab alone, for up to three pairs of endings. The values are those of the pair with the highest work of separation less the cost of its two cuts, which is the potential's less what the bare slabs gain in DFT. Band edges are those of the unstrained bulk crystals in HSE06, plus any spin–orbit shift from r²SCAN in VASP, lined up by the atoms' potentials in each slab's middle, and followed to the interface along any field there.", "check_against_measurements": {"summary": "The barriers were compared with published measurements on 249 pairs, whatever face was measured and with a pair's two barriers related by its measured gap, and were 0.45 eV off for electrons and 0.53 for holes (root mean square), with the largest misses on wide gaps. Their differences between two substrates under one metal beat predicting none, though for electrons only narrowly without the gaps of over 5 eV, but those between two metals on one substrate didn't: they were 0.44 eV off against 0.38, though 70% of those measured at 0.2 eV or more had the right sign. The works were compared with those of 62 pairs, mostly from liquid drops on ceramics or glass and then raised by 28% (the median by which the solid metals' calculated surface energies exceed their liquids' measured surface tensions), and were 0.76 J/m² too high on average, most of all on nitrides, SiC and diamond, and their differences were worse than predicting none (1.04 against 0.54 J/m²). The dipole is unchecked. Where two metals' barriers were calculated to differ by 0.65 eV or more, the measured difference was typically a third of that, so a ranking of metals is the calculation's, and may not hold in real contacts. The 25 electron barriers that were calculated at 0.6 eV or less, with 1.5 eV or more for holes, were 0.5 eV too low on average. About a fifth of the library was added after this comparison: most of its magnets, ordered alloys and semimetals, every crystal of over 24 atoms, and those with Pr, Nd or a noble gas. Eleven electron barriers with those metals, seven of them Cr's, were then 0.77 eV off, or 0.43 without Cr on BN, which was 2.2 eV too low. Three more were stopped unfinished.", "properties": {"electron barrier": {"bar": "missed, with an error in a change of substrate of 0.63 eV, against a bar of 0.40 and 1.31 for predicting no change", "least_change_taken_as_resolved": "0.65 eV"}, "hole barrier": {"bar": "missed, with an error in a change of substrate of 0.80 eV, against a bar of 0.40 and 1.71 for predicting no change", "least_change_taken_as_resolved": "0.8 eV"}}, "failed": {"a barrier's change between two metals on one substrate": "an error of 0.44 eV, against a bar of 0.40 and 0.38 for predicting no change", "work of separation": "an error in a change of 1.04 J/m², against a bar of 0.45 and 0.54 for predicting no change"}}, "known_limit": "Against measurements of liquid metals on crystals with a gap, this method's works of separation did worse than predicting no change. They are those of ideal, clean faces, and can be many times the measured ones, above all on diamond, SiC and nitrides. Our DFT code often warns that a k-mesh, which is shifted off Γ, lacks the crystal's symmetry. For 107 bulk crystals with that warning, the HSE06 gaps were within 0.1 eV of VASP's. Its effect on the slabs is untested.", "warnings": ["Nothing tests how far the two crystals would react in time, or whether this interface could be grown. Other faces, endings or oxygen contents can give very different values."], "caution": "Some of these results are doubtful; see the notes after them.", "substrate": {"formula": "Ba4As2O", "space_group": "I4/mmm", "lattice_lengths_A": [5.136, 5.136, 17.242], "face": "(001)", "cells_in_the_ending": 1, "outer_planes_before_relaxing": "Ba, As at 0.7 Å", "on_the_relaxed_bare_face": "each element's outermost atom lies at a depth of 0.0 Å for Ba, 0.7 Å for As and 2.5 Å for O", "hse06_gap_eV": 1.13, "r2scan_rvv10_gap_without_spin_orbit_coupling_eV": 0.94, "spin_orbit_coupling_included": true, "bare_ionisation_energy_eV": 3.34, "bare_electron_affinity_eV": 2.21}, "film": {"formula": "Ru7B3", "space_group": "P6_3mc", "lattice_lengths_A": [7.454, 7.454, 4.7], "face": "(10-10)", "cells_in_the_ending": 1, "outer_planes_before_relaxing": "Ru, Ru₃ at 1.3 Å, B₂ at 1.8 Å, Ru at 2.1 Å (the cut goes through a plane of Ru₃, and leaves it partly filled, with Ru)", "on_the_relaxed_bare_face": "each element's outermost atom lies at a depth of 0.0 Å for Ru and 1.2 Å for B", "note": "The lattice lengths are the unstrained crystal's, and the bare levels the strained film's.", "bare_work_function_eV": 4.67}, "fit": "3 cells of Ru₇B₃(10-10) on 4 of Ba₄As₂O(001), with [1-210] along [1-10], in 105.5 Å² and 204 atoms; the film is strained by +3.0% and −2.5% in the plane and +0.0% along its normal", "values": {"electron_barrier_eV": 0.08, "hole_barrier_eV": 1.05, "work_of_separation_J_per_m2": 1.99, "shortest_distance_across_A": 2.4, "interface_dipole_eV": 2.38}, "standard_errors": {"work_of_separation_J_per_m2": 0.17, "electron_barrier_eV": 0.2, "hole_barrier_eV": 0.2, "interface_dipole_eV": 0.26, "shortest_distance_across_A": 0.06}, "definitions": {"electron_barrier_eV": "The substrate's conduction edge less the Fermi level.", "hole_barrier_eV": "The Fermi level less the substrate's valence edge.", "work_of_separation_J_per_m2": "The energy to part the interface into two relaxed slabs, with the film still strained.", "shortest_distance_across_A": "The shortest distance between an atom of the substrate and one of the film.", "interface_dipole_eV": "How far joining raises the film's levels against the substrate's, from where a common vacuum level puts them.", "standard_errors": "Rough allowances for tied endings, a field in a slab, charge in r²SCAN's bands or a semimetal's gap on the k-mesh. They aren't statistical, and leave out the method's own error."}, "search": ["the learned potential PET-MAD, with D3's dispersion, relaxed 30 placings of 3 pairs of endings, and has a work of separation of 2.05 J/m² for this one", "Ba₄As₂O ends, before relaxing and in one cell of its face, in Ba, As at 0.7 Å", "Ru₇B₃ ends, before relaxing and in one cell of its face, in Ru, Ru₃ at 1.3 Å, B₂ at 1.8 Å, Ru at 2.1 Å (the cut goes through a plane of Ru₃, and leaves it partly filled, with Ru)"], "other_endings": ["in the same DFT with Ru₇B₃ ending in Ru₃, B₂ at 0.7 Å, Ru at 1.0 Å, RuB at 1.7 Å, which ranks 0.05 J/m² behind: electron barrier 0.00 eV, hole barrier 1.13 eV, dipole +2.72 eV and work of separation 1.66 J/m², with a bare work function of 4.93 eV for Ru₇B₃ and Ru–As nearest across (its joined cell's furthest atom, of As, moved 1.06 Å; less sure, for charge in r²SCAN's own bands)", "in the same DFT with Ru₇B₃ ending in Ru₂, B₂ at 0.4 Å, Ru at 0.8 Å, RuB at 1.5 Å (the cut goes through a plane of Ru₃, and leaves it partly filled, with Ru₂), which ranks 0.23 J/m² behind: electron barrier 0.07 eV, hole barrier 1.06 eV, dipole +2.45 eV and work of separation 1.74 J/m², with a bare work function of 4.74 eV for Ru₇B₃ and B–As nearest across (its joined cell's furthest atom, of As, moved 1.25 Å; less sure, for charge in r²SCAN's own bands and a rearranged joined cell)", "another pair of endings ties with the first, in this ranking or in the potential's alone, so its values could have come first"], "bonding": "shortest distance across 2.40 Å (Ru–As, the film's atom first); contacts within 1.17 times their covalent radii and 0.7 Å of both atoms' shortest: Ru–As 8.5 per nm² at 2.40–2.63 Å, Ru–Ba 6.6 per nm² at 2.82–3.35 Å, B–Ba 3.8 per nm² at 2.92–3.30 Å", "structure": {"cell_A": [[5.136, 5.136, 0.0], [-10.272, 10.272, 0.0], [0.0, 0.0, 50.4]], "symbols": "Ba As Ba Ba O As Ba Ba As Ba Ba O As Ba Ba As Ba Ba O As Ba Ba As Ba Ba O As Ba Ba As Ba Ba O As Ba Ba As Ba Ba O As Ba Ba As Ba Ba O As Ba Ba As Ba Ba O As Ba Ba As Ba Ba O As Ba Ba As Ba Ba O As Ba Ba As Ba Ba O As Ba Ba As Ba Ba O As Ba Ru Ru B B Ru Ru B Ru Ru Ru Ru B Ru Ru B B Ru Ru Ru Ru Ru Ru B B Ru Ru B Ru Ru Ru Ru B Ru Ru B B Ru Ru Ru Ru Ru Ru B B Ru Ru B Ru Ru Ru Ru B Ru Ru B B Ru Ru Ru Ru Ru Ru B B Ru Ru B Ru Ru Ru Ru B Ru Ru B B Ru Ru Ru Ru Ru Ru B B Ru Ru B Ru Ru Ru Ru B Ru Ru B B Ru Ru Ru Ru Ru Ru B B Ru Ru B Ru Ru Ru Ru B Ru Ru B B Ru Ru Ru Ru", "substrate_atoms": 84, "positions_from_the_learned_potential_A": [[-5.13, 5.15, 6.82], [-2.57, 7.7, 7.55], [-2.57, 5.14, 9.8], [-5.14, 7.71, 9.8], [-5.13, 5.14, 9.38], [-2.57, 7.7, 12.29], [-5.14, 5.14, 12.97], [-2.57, 7.7, 15.55], [-5.14, 5.14, 16.23], [-5.14, 7.7, 18.57], [-2.57, 5.14, 18.57], [-2.57, 7.7, 18.57], [-5.14, 5.14, 20.91], [-2.57, 7.7, 21.59], [-5.14, 5.14, 24.17], [-2.57, 7.7, 24.85], [-2.52, 5.32, 27.11], [-5.39, 7.61, 27.08], [-5.11, 5.16, 26.91], [-1.57, 7.7, 29.84], [-4.25, 5.47, 30.4], [-5.13, 10.29, 6.82], [-2.57, 12.84, 7.55], [-2.57, 10.27, 9.8], [-5.14, 12.85, 9.8], [-5.13, 10.28, 9.38], [-7.7, 7.7, 12.29], [-5.14, 10.27, 12.97], [-7.7, 7.7, 15.55], [-5.14, 10.27, 16.23], [-5.14, 12.84, 18.57], [-2.57, 10.27, 18.57], [-7.7, 7.7, 18.57], [-5.14, 10.27, 20.91], [-7.7, 7.7, 21.59], [-5.14, 10.27, 24.17], [-7.7, 7.7, 24.85], [-2.55, 9.88, 27.61], [-4.86, 12.73, 28.02], [-5.23, 10.19, 27.55], [-2.42, 11.76, 30.26], [-6.28, 9.7, 30.4], [0.0, 0.01, 6.82], [2.56, 2.57, 7.55], [-7.71, 10.27, 9.8], [-0.0, 2.57, 9.8], [0.0, 0.0, 9.38], [2.57, 2.57, 12.29], [0.0, 0.0, 12.97], [2.57, 2.57, 15.55], [0.0, 0.0, 16.23], [0.0, 2.57, 18.57], [-7.7, 10.27, 18.57], [2.57, 2.57, 18.57], [0.0, 0.0, 20.91], [2.57, 2.57, 21.59], [0.0, 0.0, 24.17], [2.57, 2.57, 24.85], [-7.69, 10.42, 26.88], [-0.16, 2.54, 26.87], [-10.18, 10.18, 27.4], [2.63, 2.83, 30.11], [-0.05, 0.75, 30.11], [0.0, 5.15, 6.82], [2.56, 7.7, 7.55], [2.57, 5.14, 9.8], [-0.0, 7.71, 9.8], [0.0, 5.14, 9.38], [-2.57, 2.57, 12.29], [0.0, 5.14, 12.97], [-2.57, 2.57, 15.55], [0.0, 5.14, 16.23], [0.0, 7.7, 18.57], [2.57, 5.14, 18.57], [-2.57, 2.57, 18.57], [0.0, 5.14, 20.91], [-2.57, 2.57, 21.59], [0.0, 5.14, 24.17], [-2.57, 2.57, 24.85], [2.6, 4.9, 27.36], [0.2, 7.69, 27.1], [0.05, 5.06, 26.9], [-2.47, 2.65, 29.1], [-0.14, 4.69, 30.18], [-1.39, 1.72, 43.58], [0.47, 3.58, 43.58], [4.61, 4.99, 43.26], [2.33, 2.71, 43.26], [-9.09, 11.28, 42.99], [2.73, 4.6, 42.43], [-0.84, 3.02, 42.11], [-6.79, 12.2, 41.68], [-4.88, 14.12, 41.68], [-0.83, 1.08, 41.07], [1.11, 3.01, 41.07], [3.48, 3.84, 40.62], [-8.46, 10.65, 40.28], [2.1, 5.23, 39.73], [0.31, 4.09, 39.36], [3.24, 7.02, 39.37], [-7.42, 12.84, 38.96], [-5.52, 14.74, 38.96], [0.15, 2.04, 38.7], [-8.42, 10.61, 37.64], [1.16, 4.28, 37.38], [3.05, 6.17, 37.38], [2.01, 2.37, 36.97], [-0.18, 0.19, 36.97], [-6.47, 13.8, 36.61], [0.1, 2.09, 36.0], [1.74, 5.57, 35.7], [-9.39, 9.66, 35.28], [-7.46, 11.56, 35.26], [1.77, 3.64, 34.67], [3.64, 5.58, 34.68], [0.99, 1.32, 34.16], [-5.9, 13.21, 34.0], [-0.54, 2.7, 33.44], [3.13, 6.52, 32.7], [0.74, 4.3, 32.92], [-10.03, 10.18, 32.77], [-8.01, 12.17, 32.55], [2.7, 4.52, 32.12], [-5.61, 12.99, 31.46], [-4.82, 5.14, 43.58], [-2.95, 7.0, 43.58], [1.19, 8.41, 43.26], [-1.09, 6.14, 43.26], [-2.24, 4.43, 42.99], [-0.7, 8.02, 42.43], [-4.26, 6.45, 42.11], [0.06, 5.35, 41.68], [1.97, 7.27, 41.68], [-4.25, 4.5, 41.07], [-2.32, 6.44, 41.07], [0.06, 7.27, 40.62], [-1.61, 3.8, 40.28], [-1.33, 8.65, 39.73], [-3.12, 7.51, 39.36], [-0.19, 10.44, 39.37], [-0.57, 5.99, 38.96], [1.33, 7.9, 38.96], [-3.28, 5.47, 38.7], [-1.57, 3.76, 37.64], [-2.27, 7.71, 37.38], [-0.38, 9.59, 37.38], [-1.41, 5.8, 36.97], [1.53, 8.74, 36.97], [0.38, 6.94, 36.61], [-3.35, 5.54, 36.05], [-1.67, 8.99, 35.76], [-2.55, 2.8, 35.28], [-0.58, 4.74, 35.28], [-1.71, 7.13, 34.65], [0.21, 9.0, 34.66], [-2.52, 4.74, 34.32], [1.09, 6.25, 33.77], [-3.96, 6.09, 33.46], [-0.55, 9.87, 32.81], [-2.64, 7.7, 32.77], [-3.13, 3.42, 32.77], [-1.25, 5.29, 32.83], [-0.46, 7.73, 32.15], [1.78, 6.81, 31.09], [-8.24, 8.56, 43.58], [-6.38, 10.42, 43.58], [-2.24, 11.84, 43.26], [-4.52, 9.56, 43.26], [-5.67, 7.85, 42.99], [-4.12, 11.44, 42.43], [-7.68, 9.87, 42.11], [-3.37, 8.78, 41.68], [-1.45, 10.69, 41.68], [-7.68, 7.93, 41.07], [-5.74, 9.86, 41.07], [-3.37, 10.69, 40.62], [-5.04, 7.23, 40.28], [-4.75, 12.08, 39.73], [-6.54, 10.94, 39.36], [-3.61, 13.87, 39.37], [-3.99, 9.42, 38.96], [-2.09, 11.32, 38.96], [-6.7, 8.89, 38.7], [-4.99, 7.18, 37.64], [-5.69, 11.13, 37.38], [-3.8, 13.01, 37.38], [-4.86, 9.22, 36.98], [-7.03, 7.03, 36.98], [-3.06, 10.39, 36.62], [-6.75, 8.93, 35.99], [-5.06, 12.41, 35.74], [-5.98, 6.23, 35.27], [-4.06, 8.17, 35.28], [-5.1, 10.54, 34.64], [-3.21, 12.43, 34.61], [-5.95, 8.07, 34.14], [-2.43, 9.77, 33.96], [-7.37, 9.55, 33.46], [-3.86, 13.47, 32.81], [-6.12, 11.29, 32.88], [-6.53, 6.75, 32.57], [-4.52, 8.72, 32.72], [-3.96, 11.28, 32.29], [-2.26, 9.53, 31.36]], "relaxed_positions_A": [[-5.13, 5.15, 6.82], [-2.57, 7.7, 7.55], [-2.57, 5.14, 9.8], [-5.14, 7.71, 9.8], [-5.13, 5.14, 9.38], [-2.57, 7.7, 12.29], [-5.14, 5.14, 12.97], [-2.57, 7.7, 15.55], [-5.14, 5.14, 16.23], [-5.14, 7.7, 18.57], [-2.57, 5.14, 18.57], [-2.57, 7.7, 18.57], [-5.14, 5.14, 20.91], [-2.57, 7.7, 21.59], [-5.14, 5.14, 24.17], [-2.57, 7.7, 24.85], [-2.53, 5.29, 27.06], [-5.33, 7.68, 27.11], [-5.12, 5.2, 26.81], [-1.58, 7.75, 29.79], [-4.24, 5.5, 30.38], [-5.13, 10.29, 6.82], [-2.57, 12.84, 7.55], [-2.57, 10.27, 9.8], [-5.14, 12.85, 9.8], [-5.13, 10.28, 9.38], [-7.7, 7.7, 12.29], [-5.14, 10.27, 12.97], [-7.7, 7.7, 15.55], [-5.14, 10.27, 16.23], [-5.14, 12.84, 18.57], [-2.57, 10.27, 18.57], [-7.7, 7.7, 18.57], [-5.14, 10.27, 20.91], [-7.7, 7.7, 21.59], [-5.14, 10.27, 24.17], [-7.7, 7.7, 24.85], [-2.51, 9.96, 27.46], [-4.9, 12.71, 27.79], [-5.12, 10.26, 26.96], [-2.53, 11.67, 30.27], [-6.66, 9.65, 30.56], [0.0, 0.01, 6.82], [2.56, 2.57, 7.55], [-7.71, 10.27, 9.8], [-0.0, 2.57, 9.8], [0.0, 0.0, 9.38], [2.57, 2.57, 12.29], [0.0, 0.0, 12.97], [2.57, 2.57, 15.55], [0.0, 0.0, 16.23], [0.0, 2.57, 18.57], [-7.7, 10.27, 18.57], [2.57, 2.57, 18.57], [0.0, 0.0, 20.91], [2.57, 2.57, 21.59], [0.0, 0.0, 24.17], [2.57, 2.57, 24.85], [-7.69, 10.4, 26.87], [-0.16, 2.53, 26.87], [-10.22, 10.15, 27.17], [2.63, 2.84, 30.12], [-0.11, 0.74, 30.08], [0.0, 5.15, 6.82], [2.56, 7.7, 7.55], [2.57, 5.14, 9.8], [-0.0, 7.71, 9.8], [0.0, 5.14, 9.38], [-2.57, 2.57, 12.29], [0.0, 5.14, 12.97], [-2.57, 2.57, 15.55], [0.0, 5.14, 16.23], [0.0, 7.7, 18.57], [2.57, 5.14, 18.57], [-2.57, 2.57, 18.57], [0.0, 5.14, 20.91], [-2.57, 2.57, 21.59], [0.0, 5.14, 24.17], [-2.57, 2.57, 24.85], [2.58, 4.91, 27.34], [0.19, 7.69, 27.07], [0.04, 5.07, 26.82], [-2.48, 2.67, 29.07], [-0.16, 4.73, 30.15], [-1.42, 1.72, 43.62], [0.45, 3.58, 43.62], [4.59, 4.99, 43.3], [2.31, 2.72, 43.3], [-9.12, 11.28, 43.03], [2.7, 4.6, 42.47], [-0.86, 3.03, 42.15], [-6.82, 12.2, 41.72], [-4.9, 14.12, 41.72], [-0.85, 1.08, 41.12], [1.08, 3.02, 41.12], [3.46, 3.85, 40.66], [-8.49, 10.66, 40.33], [2.07, 5.23, 39.77], [0.28, 4.09, 39.41], [3.21, 7.02, 39.41], [-7.44, 12.85, 39.01], [-5.54, 14.75, 39.01], [0.12, 2.05, 38.75], [-8.44, 10.61, 37.68], [1.13, 4.29, 37.42], [3.02, 6.17, 37.42], [1.98, 2.38, 37.0], [-0.22, 0.21, 36.99], [-6.5, 13.81, 36.67], [0.08, 2.1, 36.03], [1.69, 5.62, 35.69], [-9.38, 9.67, 35.33], [-7.47, 11.56, 35.3], [1.74, 3.66, 34.68], [3.65, 5.56, 34.71], [0.98, 1.32, 34.19], [-5.91, 13.24, 34.02], [-0.54, 2.69, 33.46], [3.14, 6.52, 32.71], [0.73, 4.3, 32.9], [-10.04, 10.19, 32.76], [-8.0, 12.17, 32.55], [2.69, 4.53, 32.12], [-5.61, 12.96, 31.48], [-4.84, 5.14, 43.62], [-2.98, 7.0, 43.62], [1.16, 8.42, 43.3], [-1.12, 6.14, 43.3], [-2.27, 4.43, 43.03], [-0.72, 8.02, 42.47], [-4.28, 6.45, 42.15], [0.03, 5.36, 41.72], [1.94, 7.27, 41.72], [-4.28, 4.51, 41.12], [-2.34, 6.44, 41.12], [0.03, 7.27, 40.66], [-1.64, 3.81, 40.33], [-1.35, 8.66, 39.77], [-3.14, 7.52, 39.41], [-0.21, 10.45, 39.41], [-0.59, 6.0, 39.01], [1.31, 7.9, 39.01], [-3.3, 5.47, 38.75], [-1.59, 3.76, 37.68], [-2.29, 7.71, 37.42], [-0.4, 9.59, 37.42], [-1.45, 5.81, 36.99], [1.5, 8.73, 36.99], [0.35, 6.95, 36.69], [-3.39, 5.52, 36.08], [-1.69, 9.0, 35.79], [-2.58, 2.77, 35.33], [-0.59, 4.76, 35.33], [-1.74, 7.12, 34.72], [0.2, 8.97, 34.69], [-2.52, 4.72, 34.35], [1.1, 6.24, 33.71], [-3.96, 6.08, 33.47], [-0.55, 9.82, 32.84], [-2.64, 7.67, 32.81], [-3.18, 3.43, 32.79], [-1.28, 5.31, 32.85], [-0.45, 7.72, 32.11], [1.8, 6.81, 31.08], [-8.27, 8.57, 43.62], [-6.4, 10.43, 43.62], [-2.26, 11.84, 43.3], [-4.54, 9.56, 43.3], [-5.69, 7.86, 43.03], [-4.15, 11.45, 42.47], [-7.71, 9.87, 42.15], [-3.39, 8.78, 41.72], [-1.48, 10.69, 41.72], [-7.7, 7.93, 41.12], [-5.77, 9.87, 41.12], [-3.39, 10.69, 40.66], [-5.06, 7.23, 40.33], [-4.78, 12.08, 39.77], [-6.57, 10.94, 39.41], [-3.64, 13.87, 39.41], [-4.02, 9.42, 39.01], [-2.12, 11.32, 39.01], [-6.73, 8.89, 38.75], [-5.02, 7.19, 37.68], [-5.72, 11.14, 37.42], [-3.83, 13.02, 37.42], [-4.88, 9.23, 37.0], [-7.05, 7.02, 37.0], [-3.09, 10.39, 36.67], [-6.76, 8.9, 36.04], [-5.08, 12.42, 35.76], [-5.98, 6.2, 35.29], [-4.09, 8.15, 35.31], [-5.09, 10.51, 34.69], [-3.24, 12.43, 34.66], [-5.97, 8.02, 34.16], [-2.46, 9.73, 33.98], [-7.35, 9.52, 33.51], [-3.91, 13.48, 32.89], [-6.16, 11.3, 32.96], [-6.48, 6.65, 32.54], [-4.55, 8.73, 32.71], [-3.99, 11.29, 32.31], [-2.3, 9.47, 31.4]], "largest_force_eV_per_A": 0.059}, "notes_on_the_results": {"warnings": ["The Fermi level has reached r²SCAN's own conduction band, whose carriers hold it back, so the barriers are less sure. The edges are read just behind the relaxed atoms.", "The joined cell has rearranged, moving an atom of Ba in Ba₄As₂O by 1.7 Å, and another search could end elsewhere.", "The crystals have begun to react or mix, and the values include that. These atoms have lost at least half of their shortest bonds to their own crystal, and are bonded to the other: 1 Ba of Ba₄As₂O (from O to B)."]}, "run_times": ["structure search with the learned potential PET-MAD and D3 (204 atoms): 377 s on 16 vCPUs (Intel Xeon).", "r²SCAN+rVV10 potentials and edges of a bulk crystal in our DFT code (7 atoms): 6 s on 16 vCPUs (AMD EPYC).", "HSE06 band edges of a bulk crystal in our DFT code (7 atoms): 10 s on 16 vCPUs (AMD EPYC).", "r²SCAN+rVV10 relaxation of a slab in our DFT code, 7 runs (84 to 204 atoms): 139 to 1,510 s each on 16 vCPUs (AMD EPYC).", "r²SCAN+rVV10 single point of a slab in our DFT code, 3 runs (204 atoms): 319 to 456 s each on 60 vCPUs (Intel Xeon).", "r²SCAN+rVV10 single point of a slab in our DFT code, 4 runs (84 to 120 atoms): 90 to 184 s each on 16 vCPUs (AMD EPYC)."]}